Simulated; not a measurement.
{"title": "Diffusion of Au through NiSi, as an interstitial", "series": ["Au in silicides, between the sites", "Guests in NiSi, between the sites"], "method": "Plane-wave PAW DFT in our DFT code, in a neutral periodic cell of the ideal crystal, of fixed size, at 0 K, with no zero-point energy or spin–orbit coupling. The learned potential PET-MAD-S 1.6 proposed starting structures, and gives none of the values. r²SCAN relaxed them with quicker settings: a 2×2×2 k-mesh, a smearing of 0.2 eV, coarser grids, larger cores for a host's late metals, and plane waves that fade out around 390 eV. r²SCAN's energies are single points at those structures, on a 6×6×6 mesh (interpolated from a coarser one) with that cutoff at 510 eV and a search for lower electronic and magnetic states, and are extrapolated from a smearing of 0.1 eV to none. PBEsol, RPBE and optB86b-vdW gave single points on the coarse mesh, with spin only where r²SCAN has moments and with those structures stretched to each one's own lattice, and take r²SCAN's correction for the mesh.", "search": "The potential found 27 forms and tried 97 paths between them. r²SCAN then made 28 relaxations, screened the saddles that could matter by single points, and made 18 climbing-image elastic bands, from bent starts. No saddle's vibrations were calculated. The search lets the guest push out a host atom that stays near, but adds no other defect to the ideal crystal. This is diffusion through the perfect lattice, while in a real film grain boundaries are often much faster.", "definitions": "The migration barrier is the highest saddle of the lowest path found on which the guest can travel without end, over the defect's lowest form. The highest saddle over the guest's own element is the solution energy plus the barrier. The guest comes from face-centred cubic Au. A relaxation volume is by how much the defect would swell the crystal at a fixed shape (which the bulk modulus also assumes), and directions are on the conventional cell's three axes.", "known_errors": "Interstitials' barriers in compounds haven't been checked against measurements. In tests, a final mesh 1.6 times as dense moved 9 barriers by 0.01 eV on average (0.4% of their size, and 0.03 eV at most), and 21 vacancies' formation energies by 0.03 eV on average (1.4% of their size, and 0.13 eV at most). Cells of twice the size moved 14 barriers by 0.09 eV on average (3.0% of their size, and 0.39 eV at most), and 12 vacancies' formation energies by 0.07 eV on average (2.3% of their size, and 0.29 eV at most). VASP in our DFT code's place moved 7 barriers by 0.01 eV on average (0.3% of their size, and 0.02 eV at most), and 4 vacancies' formation energies by 0.01 eV on average (0.3% of their size, and 0.02 eV at most). The search can miss a lower path or form. Of 53 routes that a test searched again, twice as hard and with other potentials, 4 ended with a saddle or a resting form over 0.1 eV lower, and 2 with one that much higher, by up to 23% of the barrier. ", "host": {"name": "NiSi", "structure": "MnP type", "space_group": "Pnma (62)", "r²SCAN lattice constants, Å": [5.113, 3.343, 5.57], "r²SCAN bulk modulus, GPa": 182, "supercell": "96 sites, at least 11.14 Å from their images", "formation energy, eV per atom": {"r²SCAN": -0.47, "PBEsol": -0.59, "RPBE": -0.46, "optB86b-vdW": -0.49}, "r²SCAN mean Bader charges, e": {"Ni": -0.53, "Si": 0.53}, "r²SCAN chemical potentials, in eV from the pure elements'": {"Ni-rich": {"Ni": 0.0, "Si": -0.95}, "Si-rich": {"Ni": -0.95, "Si": 0.0}}}, "values": {"migration barrier, eV": {"r²SCAN": 2.43, "PBEsol": 2.44, "RPBE": 2.17, "optB86b-vdW": 2.32}, "solution energy, eV": {"r²SCAN": 2.28, "PBEsol": 2.19, "RPBE": 2.09, "optB86b-vdW": 2.17}, "highest saddle over the guest's own element, eV": {"r²SCAN": 4.71, "PBEsol": 4.63, "RPBE": 4.26, "optB86b-vdW": 4.49}, "directions": "That barrier is for travel along [0 1 0] or any equivalent.", "migration barrier within the (1 0 0) plane or any equivalent, eV": {"r²SCAN": 2.56, "PBEsol": 2.68, "RPBE": 2.3, "optB86b-vdW": 2.49}, "migration barrier in all three dimensions, eV": {"r²SCAN": 2.71, "PBEsol": 2.7, "RPBE": 2.47, "optB86b-vdW": 2.6}, "agreement": "r²SCAN, PBEsol, RPBE and optB86b-vdW put the migration barrier from 2.17 to 2.44 eV, a spread of 11% of r²SCAN's value."}, "rates": {"about": "Each is log₁₀ of a rate in s⁻¹, as ν exp(−E/kT) with that functional's energy. ν is 2 THz, the frequency in a sine-shaped well of the limiting hop's r²SCAN height, length and mass. That leaves out the entropy and the number of equivalent hops, which can add two or more decades, and an error of 0.1 eV is 0.75 decades at 400 °C.", "one interstitial's passages over the highest saddle": {"100 °C": {"r²SCAN": -20.5, "PBEsol": -20.6, "RPBE": -17.0, "optB86b-vdW": -19.1}, "400 °C": {"r²SCAN": -5.9, "PBEsol": -6.0, "RPBE": -4.0, "optB86b-vdW": -5.1}, "800 °C": {"r²SCAN": 0.9, "PBEsol": 0.8, "RPBE": 2.1, "optB86b-vdW": 1.4}}}, "the lowest form, in r²SCAN": {"form": "The guest is on a site of Ni, 0.07 Å from its centre. An atom of Ni (2.5 Å from the guest) lies off the sites, 2.12 Å from an atom of Si.", "guest's nearest atoms' distances, Å": {"Si": [2.4, 2.5, 2.5, 2.59, 2.6, 2.78], "Ni": [2.54, 2.68, 2.68, 2.7, 2.74]}, "guest's Bader charge, e": -0.91, "guest's Bader volume, Å³": 18.4, "guest's moment, μB": 0.0, "relaxation volume, Å³": 22.2, "atoms around the guest (x y z from it, Å)": "Si -1.79 0.00 -1.60; Si 1.70 1.75 -0.56; Si 1.70 -1.75 -0.56; Ni -1.02 0.00 2.32; Si -1.01 -1.95 1.39; Si -1.01 1.95 1.39; Ni -0.06 -1.71 -2.06; Ni -0.06 1.71 -2.06; Ni 2.59 0.00 0.76; Ni -2.67 0.00 0.64; Si 1.14 0.00 2.53; Ni 0.04 3.39 0.04; Ni 0.04 -3.39 0.04; Si 0.90 0.00 -3.30"}, "the highest saddle, in r²SCAN": {"on a hop in which": "the guest moves 1.44 Å", "guest's nearest atoms' distances, Å": {"Si": [2.29, 2.36, 2.62, 2.7, 2.95], "Ni": [2.39, 2.42, 2.47, 2.52]}, "guest's Bader charge, e": -1.03, "guest's Bader volume, Å³": 18.2, "guest's moment, μB": 0.0, "relaxation volume, Å³": 25.0, "atoms around the guest (x y z from it, Å)": "Si 0.49 0.72 2.12; Si -2.07 -0.92 -0.64; Ni -0.97 0.90 -1.98; Ni 1.91 0.87 -1.20; Ni 1.77 -1.15 1.29; Ni -0.96 -1.14 2.03; Si 0.78 -0.87 -2.34; Si 0.03 -2.64 0.54; Si -1.74 2.35 -0.38; Ni 1.67 2.44 1.16; Ni -0.84 -2.60 -1.68; Ni 1.72 -2.57 -1.00; Ni -0.93 2.49 1.87; Si 0.76 2.42 -2.36; Si 3.31 -0.92 -0.40"}, "path": {"about": "Energies here are r²SCAN's with the quicker settings, over form A, which is the lowest with the final ones. These hops can be repeated without end, and each round advances the guest by 3.34 Å along [0 1 0] on average.", "forms": {"A": {"energy, eV": 0.0, "form": "The guest is on a site of Ni, 0.07 Å from its centre. An atom of Ni (2.5 Å from the guest) lies off the sites, 2.12 Å from an atom of Si."}, "B": {"energy, eV": 2.06, "form": "The guest lies off the sites, 1.57 Å from the nearest. Empty or shared site: Si (1.6 Å from the guest). An atom of Si (2.3 Å from the guest) lies off the sites, 2.18 Å from an atom of Ni."}, "C": {"energy, eV": 2.08, "form": "The guest is on a site of Si, 0.29 Å from its centre. An atom of Si (2.2 Å from the guest) lies off the sites, 2.22 Å from an atom of Ni."}}, "hops": [{"from": "B", "to": "C", "in which": "the guest moves 1.44 Å", "top, eV": 2.36}, {"from": "C", "to": "B", "in which": "the guest moves 1.44 Å", "top, eV": 2.36}, {"from": "B", "to": "B", "in which": "an atom of Si moves 0.97 Å and an atom of Si moves 0.97 Å", "top, eV": 2.17}]}, "run_times": ["r²SCAN relaxation of the perfect supercell, in our DFT code (96 atoms): 26 s on 16 vCPUs (AMD EPYC).", "r²SCAN single points at the full cutoff, on the fine mesh with a search for lower electronic states, and on the coarse mesh, in our DFT code, 9 runs (96 to 97 atoms): 619 to 1,501 s each on 16 vCPUs (AMD EPYC, Intel Xeon).", "single points in PBEsol, RPBE, optB86b-vdW, in our DFT code, 2 runs (96 to 97 atoms): 66 to 868 s each on 8 vCPUs (AMD EPYC).", "relaxations of a reference crystal or molecule in each functional, in our DFT code, 8 runs (1 to 8 atoms): 6 to 66 s each on 8 vCPUs (AMD EPYC).", "a search for forms and paths with the learned potential PET-MAD-S 1.6, which only proposes structures (97 atoms): 3,416 s on 8 vCPUs (AMD EPYC).", "a stretch of the search for the lowest path, which is many r²SCAN relaxations and elastic bands, in our DFT code, 2 runs (97 atoms): 2,113 to 2,797 s each on 16 vCPUs (AMD EPYC, Intel Xeon)."]}